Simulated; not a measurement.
{"formula": "BaAl2As2", "space_group": "P2_1/c", "property": "orbital make-up of the electronic states", "method": {"name": "r²SCAN+rVV10, with Löwdin's projections of the states", "program": "our DFT code", "known_error": "In our tests on 61 crystals, our DFT code and VASP agreed within 0.05 eV on a centre and 1 point on a share nine times in ten, but another choice of orbitals often changes a share by 10 to 60% of itself, and typically moves a centre by 0.1 eV, or by 0.3 for an early metal's d and 0.7 for a metal's p."}, "notes": ["Our DFT code projects the states on free atoms' orbitals, made orthogonal by Löwdin's method, and our own script averages over energy, so counts and shares are approximate.", "A shell's centre is the mean energy of the middle 80% of its filled states, over all its element's atoms, and its marks are the means around their 10% and 90% points. Its count includes its share of the bonds, so a formally empty shell has one too.", "Energies are from the valence-band top, and states are counted down to −17 eV. A shell may have gaps between its marks, so its centre is a mean and needn't be a level. Weight in a distant band can pull a mark far out, and the centre too.", "The shares of the highest filled and the lowest empty state are means over any states that are degenerate with them. Those within 0.3 eV can differ, since a flatter band nearby can outweigh that state.", "The rest of the states lies in shells that aren't named, such as most elements' outer s, or in no orbital, as between the atoms. Most metals' empty p shells aren't projected on, so their neighbours' counts and shares take in part of that weight.", "The empty d shell of Ba is projected on for the shares, and not for the counts.", "The d shell of Ba is wide enough to take in part of the neighbours' states, so its weight in the filled states can be too high.", "These states are calculated without spin–orbit coupling, which would split Ba 5p.", "The remaining notes are on the crystal's structure and ground state.", "The gap in r²SCAN+rVV10 is typically 20 to 30% too narrow, by our tests."], "values": {"filled_shells": {"Ba 5p": {"electrons_per_atom": 6.0, "centre_eV": -13.61, "lower_mark_eV": -13.8, "upper_mark_eV": -12.8}, "Al 3p": {"electrons_per_atom": 1.9, "centre_eV": null, "lower_mark_eV": null, "upper_mark_eV": -0.8}, "As 4s": {"electrons_per_atom": 1.6, "centre_eV": -10.43, "lower_mark_eV": -12.0, "upper_mark_eV": -5.7}, "As 4p": {"electrons_per_atom": 4.2, "centre_eV": -2.51, "lower_mark_eV": -5.2, "upper_mark_eV": -0.8}}, "shares_within_0.3_eV_of_the_valence_band_top_percent": {"As 4p": 50, "Al 3p": 30, "Ba 5d": 10, "As 4s": 1, "the rest": 10}, "shares_within_0.3_eV_of_the_conduction_band_bottom_percent": {"Ba 5d": 39, "Al 3p": 31, "As 4p": 9, "As 4s": 8, "the rest": 14}, "shares_of_the_highest_filled_state_percent": {"As 4p": 54, "Al 3p": 32, "Ba 5d": 5, "the rest": 10}, "shares_of_the_lowest_empty_state_percent": {"Al 3p": 49, "As 4s": 16, "Ba 5d": 13, "As 4p": 5, "the rest": 17}}, "structure": {"cell": {"a": 7.598, "b": 9.882, "c": 7.598, "beta": 115.22}, "sites": [["Ba", "4e", 0.0851, 0.096, 0.2771], ["Al", "4e", 0.4402, 0.7108, 0.8755], ["Al", "4e", 0.4413, 0.0062, 0.7662], ["As", "4e", 0.2315, 0.6827, 0.0545], ["As", "4e", 0.2895, 0.1172, 0.9644]], "relaxed_in": "r²SCAN+rVV10", "starting_structure": "a guess, made by putting other elements into another crystal's structure, and relaxing or resizing it with learned potentials"}, "ground_state": {"method": "r²SCAN+rVV10", "program": "our DFT code", "energy_above_hull_meV_per_atom": 13, "magnetic_order": "none"}, "notes_on_the_results": {"notes": ["Part of Al 3p lies far down, among the s bands, which pull its lower mark down to −11.1 eV, and can pull its centre too, which comes out at −4.07 eV, so neither is given as a value.", "The highest energy at which Ba 5p holds most of the states is −13.39 eV, and the next band begins 1.25 eV above that."]}, "run_times": {"this_property": ["Our DFT code, r²SCAN+rVV10 single point with density of states, 2 runs (20 atoms, 48 k-points, 384-point k-mesh for the density of states): 69 to 78 s each on 16 vCPUs (AMD EPYC).", "Of these, the runs added for the analysis of the shells (methods run: r²SCAN+rVV10) used 21 vCPU-minutes.", "Of these, the runs added for the analysis of the band edges (methods run: r²SCAN+rVV10) used 18 vCPU-minutes.", "A calculation may also rest on runs that weren't added for it."]}}